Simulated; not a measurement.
{"property": "energy of slip along a plane", "host": "Rh", "host_structure": "fcc", "slip": "slip by 1/6[1 1 -2] on (1 1 1)", "condition": "+2% of biaxial strain", "series": ["The slip by 1/6[1 1 -2] on (1 1 1) in fcc Rh, by biaxial strain"], "definition": "It's the generalised stacking-fault energy: the excess over the perfect crystal, for each unit of area, as the crystal above a plane slips on that below. Its highest value is the unstable fault energy, and isn't a dislocation's Peierls barrier. On the straight path the atoms and the cell relax only along the normal. No atom relaxes along the vector, and the plane keeps its smallest cell, so a lower route may exist. The strain lies in the fault's plane, and the crystal is free along the normal.", "method": "r²SCAN, with plane waves and PAW, in a leaning periodic cell of 10 atoms with no vacuum, and one slip plane in its 22 Å. The learned potential PET-MAD mapped 77 shifts, up to 0.5 Å to either side of the straight path, in the unstrained neutral crystal. It found no route over 4% lower, and r²SCAN's top fell by under 2% when it was shaken and freed sideways. The plane waves faded out smoothly about a cutoff of 450 eV, with Gaussian smearing of 0.2 eV, and energies are taken to zero width. It was relaxed on 17×17×2 (generalised) k-points, and its energy is on 31×31×4 (generalised). The DFT code's search for lower electronic states ran on each final structure, and included magnetic ones. PBEsol, RPBE and LDA repeated the highest points and the end as single points on r²SCAN's structures, at 360, 360 and 360 eV. The structures were scaled by 0.995 for PBEsol, 1.014 for RPBE and 0.988 for LDA, which brings the pure host to that functional's own volume. There is no spin–orbit coupling, and no vibration or temperature. Neighbours are listed out to 3.28 Å, or to 1.22 times the nearest one's distance if that is more.", "known_errors": "The energy of slip hasn't been checked against measurements. Cells half as long again moved six curves' tops by 0.3% on average. A search on a wider grid, with about four times the points, found no lower unbroken path for any of 20 curves drawn at random. The effect of strain or of carriers hasn't been checked against measurements.", "geometry_r2SCAN": {"vector_in_the_printed_cells_ang": [1.371, 0.791, 0.0], "its_length_ang": 1.583, "gap_between_the_atomic_planes_ang": 2.171}, "straight_path": {"highest_energy_mJ_per_m2": {"r2SCAN": 482, "PBEsol": 513, "RPBE": 422, "LDA": 539}, "agreement": "The methods agree on the sign. They span 117, or 24% of their mean size.", "its_share_of_the_vector": 0.55, "steepest_slope_r2SCAN_GPa": 8.83, "curve_r2SCAN": {"share_of_the_vector": [0.1, 0.2, 0.3, 0.4, 0.5, 0.55, 0.6, 0.7, 0.8, 0.9, 1.0], "energy_mJ_per_m2": [55.1, 180, 316, 420, 475, 482, 476, 426, 340, 251, 210], "restoring_stress_GPa": [6.23, 8.7, 7.81, 5.09, 1.67, -0.09, -1.81, -4.76, -6.22, -4.84, 0.0], "expansion_along_the_normal_ang": [0.01, 0.02, 0.04, 0.05, 0.05, 0.05, 0.05, 0.03, 0.01, -0.01, -0.02], "shortest_distance_across_the_plane_ang": ["Rh–Rh 2.65", "Rh–Rh 2.64", "Rh–Rh 2.64", "Rh–Rh 2.64", "Rh–Rh 2.64", "Rh–Rh 2.64", "Rh–Rh 2.64", "Rh–Rh 2.64", "Rh–Rh 2.64", "Rh–Rh 2.66", "Rh–Rh 2.69"]}, "at_the_highest_point_r2SCAN": {"on_the_coarser_mesh_mJ_per_m2": 484, "nearest_inequivalent_atoms": [{"element": "Rh", "height_ang": -5.45, "neighbours_ang": "6 Rh at 2.685, 6 Rh at 2.742", "bader_charge_e": 0.0}, {"element": "Rh", "height_ang": -3.28, "neighbours_ang": "3 Rh at 2.674, 3 Rh at 2.684, 6 Rh at 2.742", "bader_charge_e": 0.01}, {"element": "Rh", "height_ang": -1.13, "neighbours_ang": "2 Rh at 2.642, 3 Rh at 2.674, 6 Rh at 2.742, 1 Rh at 3.219", "bader_charge_e": -0.01}], "cell_ang": [[2.742, 0.0, 0.0], [1.371, 2.374, 0.0], [-0.617, 1.227, 21.76]], "atoms_ang": ["Rh 1.371 0.791 1.059", "Rh 2.742 1.583 3.231", "Rh 1.371 2.374 5.402", "Rh 1.371 0.791 7.571", "Rh 2.742 1.583 9.726", "Rh 2.125 2.810 11.982", "Rh 2.125 1.227 14.137", "Rh 0.754 2.018 16.306", "Rh 2.125 2.810 18.477", "Rh 2.125 1.227 20.649"]}}, "energy_at_the_straight_path's_end_mJ_per_m2": {"r2SCAN": 210, "PBEsol": 183, "RPBE": 158, "LDA": 192}, "perfect_crystal_r2SCAN": {"space_group": "Fm-3m (225)", "unstrained_cell_to_which_the_indices_refer": {"a_ang": 3.801, "b_ang": 3.801, "c_ang": 3.801, "alpha": 90.0, "beta": 90.0, "gamma": 90.0}, "bulk_modulus_at_fixed_shape_and_sites_GPa": 281, "stress_xx_yy_zz_GPa_tension_positive": [10.7, 10.7, 0.0], "atoms": [{"element": "Rh", "neighbours_ang": "6 Rh at 2.687, 6 Rh at 2.742", "bader_charge_e": 0.0}]}, "run_times": ["r²SCAN relaxation of the perfect crystal, in the DFT code (1 atoms): 13 s on 8 vCPUs (AMD EPYC).", "a search of paths of slip on the learned potential PET-MAD (6 atoms): 23 s on 16 vCPUs (Intel Xeon).", "r²SCAN single points of the perfect crystal, in the DFT code (10 atoms): 195 s on 8 vCPUs (AMD EPYC).", "r²SCAN relaxations and single points along a slip, in the DFT code, 3 runs (10 atoms): 173 to 1,675 s each on 16 vCPUs (AMD EPYC).", "PBEsol search for the perfect crystal's volume, in the DFT code (1 atoms): 7 s on 8 vCPUs (AMD EPYC).", "PBEsol single points on r²SCAN's structures, in the DFT code (10 atoms): 121 s on 16 vCPUs (AMD EPYC).", "RPBE search for the perfect crystal's volume, in the DFT code (1 atoms): 8 s on 8 vCPUs (AMD EPYC).", "RPBE single points on r²SCAN's structures, in the DFT code (10 atoms): 135 s on 16 vCPUs (AMD EPYC).", "LDA search for the perfect crystal's volume, in the DFT code (1 atoms): 5 s on 8 vCPUs (AMD EPYC).", "LDA single points on r²SCAN's structures, in the DFT code (10 atoms): 105 s on 16 vCPUs (AMD EPYC)."]}